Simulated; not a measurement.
{"material": "Pm-3m LaZn(110) on Pnma ScAlO₃(001)", "family": "metals on semiconductors and insulators", "design": {"substrate": "ScAlO3", "film": "LaZn", "fit": 1}, "method": "One abrupt interface between two stoichiometric slabs in vacuum, at 0 K, with the film strained to the substrate. Indices are on the axes of each space group's standard setting. Each crystal was relaxed beforehand in r²SCAN+rVV10 in VASP. The learned potential PET-MAD ranked its faces and endings, and with D3 chose the arrangement, and but for magnetic metals and some other magnets set the film's thinning and inner displacements and each slab's far face, which DFT holds as they are. r²SCAN+rVV10 in our DFT code (PAW, 480 eV, dipole correction) relaxed up to 6 Å on each side of the interface, and the same atoms of each slab alone, for up to three pairs of endings. The values are those of the pair with the highest work of separation less the cost of its two cuts, which is the potential's less what the bare slabs gain in DFT. Band edges are those of the unstrained bulk crystals in HSE06, plus any spin–orbit shift from r²SCAN in VASP, lined up by the atoms' potentials in each slab's middle, and followed to the interface along any field there.", "check_against_measurements": {"summary": "The barriers were compared with published measurements on 249 pairs, whatever face was measured and with a pair's two barriers related by its measured gap, and were 0.45 eV off for electrons and 0.53 for holes (root mean square), with the largest misses on wide gaps. Their differences between two substrates under one metal beat predicting none, though for electrons only narrowly without the gaps of over 5 eV, but those between two metals on one substrate didn't: they were 0.44 eV off against 0.38, though 70% of those measured at 0.2 eV or more had the right sign. The works were compared with those of 62 pairs, mostly from liquid drops on ceramics or glass and then raised by 28% (the median by which the solid metals' calculated surface energies exceed their liquids' measured surface tensions), and were 0.76 J/m² too high on average, most of all on nitrides, SiC and diamond, and their differences were worse than predicting none (1.04 against 0.54 J/m²). The dipole is unchecked. Where two metals' barriers were calculated to differ by 0.65 eV or more, the measured difference was typically a third of that, so a ranking of metals is the calculation's, and may not hold in real contacts. The 25 electron barriers that were calculated at 0.6 eV or less, with 1.5 eV or more for holes, were 0.5 eV too low on average. About a fifth of the library was added after this comparison: most of its magnets, ordered alloys and semimetals, every crystal of over 24 atoms, and those with Pr, Nd or a noble gas. Eleven electron barriers with those metals, seven of them Cr's, were then 0.77 eV off, or 0.43 without Cr on BN, which was 2.2 eV too low. Three more were stopped unfinished.", "properties": {"electron barrier": {"bar": "missed, with an error in a change of substrate of 0.63 eV, against a bar of 0.40 and 1.31 for predicting no change", "least_change_taken_as_resolved": "0.65 eV"}, "hole barrier": {"bar": "missed, with an error in a change of substrate of 0.80 eV, against a bar of 0.40 and 1.71 for predicting no change", "least_change_taken_as_resolved": "0.8 eV"}}, "failed": {"a barrier's change between two metals on one substrate": "an error of 0.44 eV, against a bar of 0.40 and 0.38 for predicting no change", "work of separation": "an error in a change of 1.04 J/m², against a bar of 0.45 and 0.54 for predicting no change"}}, "known_limit": "Against measurements of liquid metals on crystals with a gap, this method's works of separation did worse than predicting no change. They are those of ideal, clean faces, and can be many times the measured ones, above all on diamond, SiC and nitrides.", "warnings": ["Nothing tests how far the two crystals would react in time, or whether this interface could be grown. Other faces, endings or oxygen contents can give very different values."], "substrate": {"formula": "ScAlO3", "space_group": "Pnma", "lattice_lengths_A": [5.224, 7.183, 4.926], "face": "(001)", "cells_in_the_ending": 1, "outer_planes_before_relaxing": "O₂, O at 0.4 Å, Sc₂Al₂ at 0.9 Å, O at 1.5 Å", "on_the_relaxed_bare_face": "each element's outermost atom lies at a depth of 0.0 Å for O, 0.7 Å for Sc and 0.9 Å for Al", "hse06_gap_eV": 6.54, "r2scan_rvv10_gap_without_spin_orbit_coupling_eV": 5.15, "spin_orbit_coupling_included": false, "bare_ionisation_energy_eV": 7.71, "bare_electron_affinity_eV": 1.18}, "film": {"formula": "LaZn", "space_group": "Pm-3m", "lattice_lengths_A": [3.736, 3.736, 3.736], "face": "(110)", "cells_in_the_ending": 1, "outer_planes_before_relaxing": "LaZn, LaZn at 2.6 Å", "on_the_relaxed_bare_face": "each element's outermost atom lies at a depth of 0.0 Å for La and 0.1 Å for Zn", "note": "The lattice lengths are the unstrained crystal's, and the bare levels the strained film's.", "bare_work_function_eV": 3.3}, "fit": "2 cells of LaZn(110) on 1 of ScAlO₃(001), with [1-10] along [100], in 37.5 Å² and 100 atoms; the film is strained by −1.1% and −3.9% in the plane and +3.0% along its normal", "values": {"electron_barrier_eV": 2.31, "hole_barrier_eV": 4.23, "work_of_separation_J_per_m2": 1.89, "shortest_distance_across_A": 2.33, "interface_dipole_eV": -0.19}, "standard_errors": {}, "definitions": {"electron_barrier_eV": "The substrate's conduction edge less the Fermi level.", "hole_barrier_eV": "The Fermi level less the substrate's valence edge.", "work_of_separation_J_per_m2": "The energy to part the interface into two relaxed slabs, with the film still strained.", "shortest_distance_across_A": "The shortest distance between an atom of the substrate and one of the film.", "interface_dipole_eV": "How far joining raises the film's levels against the substrate's, from where a common vacuum level puts them."}, "search": ["the learned potential PET-MAD, with D3's dispersion, relaxed 32 placings, and has a work of separation of 1.97 J/m² for this one", "ScAlO₃ ends, before relaxing and in one cell of its face, in O₂, O at 0.4 Å, Sc₂Al₂ at 0.9 Å, O at 1.5 Å", "LaZn ends, before relaxing and in one cell of its face, in LaZn, LaZn at 2.6 Å"], "other_endings": [], "bonding": "shortest distance across 2.33 Å (Zn–O, the film's atom first); contacts within 1.17 times their covalent radii and 0.7 Å of both atoms' shortest: La–O 13.3 per nm² at 2.38–3.03 Å", "structure": {"cell_A": [[5.224, 0.0, 0.0], [0.0, 7.183, 0.0], [0.0, 0.0, 44.8]], "symbols": "O O O Sc Al Al Sc O O O O O O Sc Al Al Sc O O O O O O Sc Al Al Sc O O O O O O Sc Al Al Sc O O O O O O Sc Al Al Sc O O O O O O Sc Al Al Sc O O O O O O Sc Al Al Sc O O O O O O Sc Al Al Sc O O O La Zn La Zn La Zn La Zn La Zn La Zn La Zn La Zn La Zn La Zn", "substrate_atoms": 80, "positions_from_the_learned_potential_A": [[0.85, 3.78, 6.62], [0.85, 7.0, 6.62], [2.44, 1.8, 6.92], [5.11, 5.39, 7.3], [2.49, 0.04, 7.47], [2.49, 3.55, 7.47], [0.34, 1.79, 7.35], [2.97, 5.39, 7.49], [4.16, 3.15, 8.36], [4.16, 0.44, 8.36], [1.63, 3.23, 9.05], [1.63, 0.36, 9.05], [0.25, 5.39, 9.29], [2.98, 1.8, 9.76], [5.21, 0.01, 9.88], [5.21, 3.58, 9.88], [2.22, 5.39, 10.06], [4.99, 1.8, 10.49], [3.64, 4.05, 10.85], [3.64, 6.72, 10.85], [1.02, 4.05, 11.42], [1.02, 6.72, 11.42], [2.39, 1.8, 11.78], [4.86, 5.39, 12.26], [2.61, 0.0, 12.36], [2.61, 3.59, 12.36], [0.36, 1.8, 12.46], [2.84, 5.39, 12.95], [4.21, 3.16, 13.3], [4.21, 0.43, 13.3], [1.59, 3.16, 13.88], [1.59, 0.43, 13.88], [0.22, 5.39, 14.24], [2.98, 1.8, 14.72], [0.0, 0.0, 14.82], [0.0, 3.59, 14.82], [2.25, 5.39, 14.93], [5.0, 1.8, 15.41], [3.63, 4.03, 15.76], [3.63, 6.75, 15.76], [1.02, 4.03, 16.34], [1.02, 6.75, 16.34], [2.39, 1.8, 16.7], [4.86, 5.39, 17.18], [2.61, 0.0, 17.29], [2.61, 3.59, 17.29], [0.36, 1.8, 17.39], [2.84, 5.39, 17.87], [4.21, 3.16, 18.23], [4.21, 0.43, 18.23], [1.59, 3.16, 18.81], [1.59, 0.43, 18.81], [0.22, 5.39, 19.16], [2.98, 1.8, 19.64], [0.0, 0.0, 19.75], [0.0, 3.59, 19.75], [2.25, 5.39, 19.85], [5.0, 1.8, 20.33], [3.63, 4.04, 20.71], [3.63, 6.74, 20.71], [1.01, 4.02, 21.3], [1.01, 6.75, 21.3], [2.38, 1.8, 21.68], [4.86, 5.39, 22.12], [2.61, 7.17, 22.21], [2.61, 3.61, 22.21], [0.35, 1.79, 22.29], [2.85, 5.39, 22.81], [4.22, 3.19, 23.14], [4.22, 0.4, 23.14], [1.62, 3.19, 23.78], [1.62, 0.4, 23.78], [0.28, 5.39, 24.26], [2.98, 1.79, 24.51], [0.03, 0.02, 24.68], [0.02, 3.57, 24.68], [2.39, 5.38, 24.83], [4.99, 1.8, 25.13], [3.67, 3.91, 25.68], [3.67, 6.86, 25.68], [4.88, 5.39, 38.18], [2.27, 7.18, 37.98], [2.27, 5.38, 35.38], [4.89, 7.18, 35.59], [4.88, 5.38, 32.77], [2.27, 7.18, 32.77], [2.26, 5.39, 30.01], [4.85, 7.14, 30.14], [4.74, 5.38, 27.34], [1.94, 0.1, 27.21], [4.88, 1.8, 38.18], [2.27, 3.59, 37.98], [2.27, 1.78, 35.38], [4.89, 3.59, 35.59], [4.88, 1.79, 32.77], [2.27, 3.59, 32.77], [2.22, 1.79, 30.07], [4.85, 3.63, 30.14], [4.67, 1.79, 27.47], [1.94, 3.5, 27.22]], "relaxed_positions_A": [[0.85, 3.78, 6.62], [0.85, 7.0, 6.62], [2.44, 1.8, 6.92], [5.11, 5.39, 7.3], [2.49, 0.04, 7.47], [2.49, 3.55, 7.47], [0.34, 1.79, 7.35], [2.97, 5.39, 7.49], [4.16, 3.15, 8.36], [4.16, 0.44, 8.36], [1.63, 3.23, 9.05], [1.63, 0.36, 9.05], [0.25, 5.39, 9.29], [2.98, 1.8, 9.76], [5.21, 0.01, 9.88], [5.21, 3.58, 9.88], [2.22, 5.39, 10.06], [4.99, 1.8, 10.49], [3.64, 4.05, 10.85], [3.64, 6.72, 10.85], [1.02, 4.05, 11.42], [1.02, 6.72, 11.42], [2.39, 1.8, 11.78], [4.86, 5.39, 12.26], [2.61, 0.0, 12.36], [2.61, 3.59, 12.36], [0.36, 1.8, 12.46], [2.84, 5.39, 12.95], [4.21, 3.16, 13.3], [4.21, 0.43, 13.3], [1.59, 3.16, 13.88], [1.59, 0.43, 13.88], [0.22, 5.39, 14.24], [2.98, 1.8, 14.72], [0.0, 0.0, 14.82], [0.0, 3.59, 14.82], [2.25, 5.39, 14.93], [5.0, 1.8, 15.41], [3.63, 4.03, 15.76], [3.63, 6.75, 15.76], [1.02, 4.03, 16.34], [1.02, 6.75, 16.34], [2.39, 1.8, 16.7], [4.86, 5.39, 17.18], [2.61, 0.0, 17.29], [2.61, 3.59, 17.29], [0.36, 1.8, 17.39], [2.84, 5.39, 17.87], [4.21, 3.16, 18.23], [4.21, 0.43, 18.23], [1.59, 3.16, 18.81], [1.59, 0.43, 18.81], [0.22, 5.39, 19.16], [2.98, 1.8, 19.64], [0.0, 0.0, 19.75], [0.0, 3.59, 19.75], [2.25, 5.39, 19.85], [5.0, 1.8, 20.33], [3.62, 4.04, 20.68], [3.62, 6.74, 20.68], [1.02, 4.03, 21.28], [1.02, 6.74, 21.28], [2.38, 1.8, 21.62], [4.86, 5.39, 22.12], [2.62, 7.18, 22.21], [2.62, 3.59, 22.21], [0.36, 1.8, 22.3], [2.86, 5.39, 22.8], [4.23, 3.21, 23.09], [4.23, 0.39, 23.09], [1.61, 3.16, 23.75], [1.61, 0.43, 23.75], [0.28, 5.39, 24.2], [2.91, 1.8, 24.65], [-0.01, 0.02, 24.62], [-0.01, 3.58, 24.62], [2.37, 5.39, 24.83], [4.96, 1.8, 25.11], [3.68, 3.94, 25.65], [3.68, 6.84, 25.65], [4.69, 5.39, 38.25], [2.07, 7.19, 38.04], [2.08, 5.38, 35.45], [4.69, 7.18, 35.66], [4.69, 5.39, 32.84], [2.08, 7.18, 32.84], [2.08, 5.39, 30.03], [4.73, 7.13, 30.19], [4.75, 5.39, 27.34], [2.0, 0.09, 27.2], [4.69, 1.8, 38.25], [2.07, 3.6, 38.04], [2.08, 1.79, 35.45], [4.69, 3.59, 35.66], [4.69, 1.8, 32.84], [2.08, 3.59, 32.84], [2.05, 1.79, 30.09], [4.73, 3.64, 30.19], [4.79, 1.8, 27.48], [2.0, 3.51, 27.2]], "largest_force_eV_per_A": 0.074}, "run_times": ["structure search with the learned potential PET-MAD and D3 (100 atoms): 304 s on 16 vCPUs (AMD EPYC).", "r²SCAN+rVV10 potentials and edges of a bulk crystal in our DFT code (20 atoms): 5 s on 16 vCPUs (AMD EPYC).", "HSE06 band edges of a bulk crystal in our DFT code (20 atoms): 11 s on 16 vCPUs (AMD EPYC).", "r²SCAN+rVV10 relaxation of a slab in our DFT code, 2 runs (80 to 100 atoms): 39 to 410 s each on 16 vCPUs (Intel Xeon).", "r²SCAN+rVV10 single point of a slab in our DFT code, 2 runs (80 to 100 atoms): 86 to 166 s each on 16 vCPUs (Intel Xeon).", "r²SCAN+rVV10 relaxation of a slab in our DFT code (20 atoms): 131 s on 16 vCPUs (Intel Xeon).", "r²SCAN+rVV10 single point of a slab in our DFT code (20 atoms): 75 s on 16 vCPUs (Intel Xeon)."]}